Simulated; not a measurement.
{"series": "Adsorption of chlorinating gases on bare wurtzite ZnO(10-10)", "what_changes": "the gas", "about": "These values are gathered from the members' own records, and the series may have further members that aren't given here. A pair of members is compared in the methods that have both. The methods disagree on it if two put it in opposite orders, each by more than any stated margin, and it's otherwise too close to tell if one is within that margin. Signs are counted likewise. A percentage is null where the mean size is within the margin. Agreement between methods doesn't show that they're right.", "quantities": [{"quantity": "adsorption energy, in eV", "methods_and_checks": ["Plane-wave PAW DFT, with one adsorbate in a periodic slab's cell. A learned potential proposed the poses, r²SCAN+rVV10 relaxed the best, and the other functionals took its lowest structure, which they relaxed again on metals and left as it was elsewhere, so another form may be lower in them. Each value is for the lowest structure found in which the adsorbate stays whole, counted from the clean slab and the free adsorbate, and is negative for binding. A member that reacted in every start, or in effect in its lowest structure, is missing. Reactions weren't searched for and no barrier was calculated, so a member with no remark on a lower product may be only metastable too. Members can also differ in their cell, as each one's coverage shows, and unlike surfaces in their slab's thickness and in how fully they're ended."], "members": [{"member": "Cl2", "note": "0.7 per nm²; Cl bonded to the surface's Zn at 2.51 Å; the search also met a lower product of a reaction, at -1.52 eV in r²SCAN+rVV10; that product may have a partly filled band, so its energy may depend more than usual on the coverage; its class is unchecked against measurements", "r²SCAN+rVV10": -0.86, "rev-vdW-DF2": -0.78, "RPBE-D3": -0.7, "HSE06-D3": -0.71, "ωB97M-V": -0.53}, {"member": "BCl3", "note": "0.7 per nm²; B bonded to the surface's O at 1.41 Å; the search also met a lower product of a reaction, at -2.99 eV in r²SCAN+rVV10; its class is unchecked against measurements", "r²SCAN+rVV10": -2.63, "rev-vdW-DF2": -2.3, "RPBE-D3": -2.27, "HSE06-D3": -2.77, "ωB97M-V": -2.78}], "agreement": {"margin": 0.05, "all methods": {"on_each_member's_sign": {"agree": 2, "disagree": 0}, "on_each_pair's_order": {"agree": 1, "disagree": 0}}, "rev-vdW-DF2 against r²SCAN+rVV10": {"on_each_member's_sign": {"agree": 2, "disagree": 0}, "on_each_pair's_order": {"agree": 1, "disagree": 0}, "mean_difference": 0.205, "mean_absolute_difference_as_percent_of_the_mean_size": 11.7, "mean_absolute_difference_in_changes_between_members_as_percent_of_their_mean_size": 14.1}, "RPBE-D3 against r²SCAN+rVV10": {"on_each_member's_sign": {"agree": 2, "disagree": 0}, "on_each_pair's_order": {"agree": 1, "disagree": 0}, "mean_difference": 0.26, "mean_absolute_difference_as_percent_of_the_mean_size": 14.9, "mean_absolute_difference_in_changes_between_members_as_percent_of_their_mean_size": 11.3}, "HSE06-D3 against r²SCAN+rVV10": {"on_each_member's_sign": {"agree": 2, "disagree": 0}, "on_each_pair's_order": {"agree": 1, "disagree": 0}, "mean_difference": 0.005, "mean_absolute_difference_as_percent_of_the_mean_size": 8.3, "mean_absolute_difference_in_changes_between_members_as_percent_of_their_mean_size": 16.4}, "ωB97M-V against r²SCAN+rVV10": {"on_each_member's_sign": {"agree": 2, "disagree": 0}, "on_each_pair's_order": {"agree": 1, "disagree": 0}, "mean_difference": 0.09, "mean_absolute_difference_as_percent_of_the_mean_size": 13.8, "mean_absolute_difference_in_changes_between_members_as_percent_of_their_mean_size": 27.1}}}]}